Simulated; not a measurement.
{"formula": "LaPt2Al9", "space_group": "I4_1/amd", "property": "Bader charges", "method": {"name": "r²SCAN, with Bader's analysis of the density", "program": "our DFT code", "known_error": "In our tests on over 100 crystals, our DFT code's and VASP's mean charges of an element differed by 0.01 e in the median, and by about 0.3 e at most, in perchlorates, where our DFT code's match a calculation with all the electrons."}, "notes": ["Sites are numbered by element in the order of the structure's list, and are given only where an element's atoms differ by 0.05 e or more.", "A Bader charge is not an oxidation state: in a salt it's usually smaller, and in an alloy it also counts how the atoms share the space.", "Our own script averages the atoms' charges, and gives any maximum of the density on a bond between two like atoms of a non-metal or metalloid to those atoms.", "Electrons between the atoms, as in an electride, count as an atom's unless the density has a maximum there.", "The values leave out spin–orbit coupling."], "structure": {"origin_choice": 2, "cell": {"a": 10.66, "c": 7.212}, "sites": [["La", "4a", 0, 0.75, 0.125], ["Pt", "8d", 0, 0, 0.5], ["Al", "4b", 0, 0.25, 0.375], ["Al", "32i", 0.1224, 0.0478, 0.1827]], "relaxed_in": "r²SCAN", "starting_structure": "a guess, made by putting other elements into a known structure and scaling its cell"}, "values": {"mean_charges_e": {"La": 1.34, "Pt": -4.19, "Al": 0.78}, "charges_of_unlike_sites_e": {"Al1": 1.43, "Al2": 0.7}, "mean_basin_volumes_Å3": {"La": 22.8, "Pt": 34.4, "Al": 12.6}}, "ground_state": {"method": "r²SCAN", "program": "our DFT code", "energy_above_hull_meV_per_atom": 75, "magnetic_order": "none"}, "run_times": {"this_property": ["Our DFT code, r²SCAN single point with Bader charges (24 atoms, 256 k-points): 47 s on 16 vCPUs (Intel Xeon)."]}}